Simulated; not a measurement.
{"title": "Ordered monolayers of R–PO(OH)₂ (R = undecyl) on bare Cu(111)", "method": "Plane-wave PAW DFT in VASP 6.6.1, at 0 K with no vibrations. rev-vdW-DF2 relaxed the structures, and r²SCAN+rVV10, optB88-vdW and BEEF-vdW are single points on those. The three vdW-DFs use VASP's recommended PAW datasets at 500 eV, and r²SCAN+rVV10 harder ones at 600 eV. The single points have real-space projectors, a dipole correction and on a metal a finer mesh of k-points than the relaxations. Smearing is Gaussian, of 0.15 eV on a metal and otherwise 0.03, and energies are extrapolated to none. At each density, rigid molecules with extended chains were packed from random starts, the learned potential PET-MAD-S with D3 relaxed and varied the best of those, and DFT relaxed the lowest few. The free molecule is the lowest of up to four conformers, with its chain extended. A second search on the potential began from the lowest arrangements of the heads and their protons that it had found with ethyl tails.", "known_errors": "This kind of calculation missed our marks against measured monolayers, each of which was compared at its measured density, or else at the one with the lowest energy per molecule. For 33 layers the change of work function was off by 0.5 to 0.6 eV (69 to 87%, by the functional), mostly too negative, which is about as poor as guessing one value. Only 8 of those were measured from a clean face, and there rev-vdW-DF2 was off by 0.4 eV (56%). The tilts of 22 were off by 23° (109%), mostly too large. The thicknesses of 13 were off by 18%, and the densities of 18 by 19%, both mostly too small. The energies are unchecked. A second, harder search of 55 random layers found a packing over 0.1 eV lower for 3 of them, by up to 0.3 eV (16%). It moved their changes of work function, which depend strongly on the packing, by about 0.14 eV (12%) on average, and by up to 1.6 eV. Finer k-points moved 16 layers' energies by at most 0.02 eV (0.3% on average). The layer is a perfect crystal with at most three molecules in its cell, on a flat face. So small a cell can space the heads unevenly, which overstates a layer's crowding. A real layer has disordered chains, domains and pinholes, and may rebuild the face, as thiolates do on Cu, Ag and Au by binding adatoms. The search started from the stated form of the head, with acidic protons free to move, so another form may be lower. No barrier to forming the layer, or to its falling apart, was calculated. The energies leave out the entropy that a gas loses on binding, and any solvent, so they don't by themselves say which density forms. ", "face": {"name": "bare Cu(111)", "made": "The slab was cut from the bulk crystal, with 4 atomic layers. The lowest 2 are held at the bulk's places. It keeps the lattice constants of r²SCAN+rVV10, and was relaxed again in each layer's own cell."}, "molecule": {"formula": "C₁₁H₂₅O₃P", "smiles": "OP(=O)(O)CCCCCCCCCCC", "R": "undecyl"}, "equation": "R–PO(OH)₂ → RPO₃H* + ½ H₂", "notation": "* marks what is on the face, and a negative energy is downhill from the clean face and the gas. A tilt is from the face's normal, and the thickness runs from the clean face's highest atom to each molecule's highest, both other than H, and is averaged over the cell's molecules. The change of work function is that of the vacuum level over the face, against that under the slab.", "layers": [{"molecules_per_nm²": 5.21, "area_per_molecule_Å²": 19.2, "molecules_in_the_cell": 2, "k_points": "5×10", "energy_of_the_equation_per_molecule_eV": {"rev-vdW-DF2": -2.15, "r²SCAN+rVV10": -2.49, "optB88-vdW": -2.67, "BEEF-vdW": -1.31}, "energy_per_area_in_rev-vdW-DF2_eV_per_nm²": -11.2, "change_of_work_function_eV": {"rev-vdW-DF2": -1.08, "r²SCAN+rVV10": -1.12, "optB88-vdW": -1.05, "BEEF-vdW": -0.91}, "work_function_of_the_clean_slab_eV": {"rev-vdW-DF2": 5.07, "r²SCAN+rVV10": 4.95, "optB88-vdW": 5.09, "BEEF-vdW": 4.99}, "tilt_of_each_tail_degrees": [30, 30], "thickness_Å": 15.4, "gauche_bonds_within_the_cell's_tails": 0, "each_molecule's_bonds_to_the_face_Å": ["O–Cu 2.04, O–Cu 2.08", "O–Cu 2.01, O–Cu 2.06, O–Cu 2.20"], "packings_relaxed_with_the_potential": 240, "DFT's_other_packings_above_it_eV_per_molecule": [0.01, 0.01, 0.1]}, {"molecules_per_nm²": 4.55, "area_per_molecule_Å²": 22.0, "molecules_in_the_cell": 1, "k_points": "8×9", "energy_of_the_equation_per_molecule_eV": {"rev-vdW-DF2": -2.15, "r²SCAN+rVV10": -2.45, "optB88-vdW": -2.67, "BEEF-vdW": -1.42}, "energy_per_area_in_rev-vdW-DF2_eV_per_nm²": -9.8, "change_of_work_function_eV": {"rev-vdW-DF2": -1.04, "r²SCAN+rVV10": -1.09, "optB88-vdW": -0.98, "BEEF-vdW": -0.88}, "work_function_of_the_clean_slab_eV": {"rev-vdW-DF2": 5.06, "r²SCAN+rVV10": 4.94, "optB88-vdW": 5.06, "BEEF-vdW": 4.98}, "tilt_of_each_tail_degrees": [39], "thickness_Å": 14.1, "gauche_bonds_within_the_cell's_tails": 0, "each_molecule's_bonds_to_the_face_Å": ["O–Cu 2.06, O–Cu 2.08, O–Cu 2.40"], "packings_relaxed_with_the_potential": 239, "DFT's_other_packings_above_it_eV_per_molecule": [0.02, 0.02]}, {"molecules_per_nm²": 3.64, "area_per_molecule_Å²": 27.4, "molecules_in_the_cell": 1, "k_points": "7×10", "energy_of_the_equation_per_molecule_eV": {"rev-vdW-DF2": -2.14, "r²SCAN+rVV10": -2.5, "optB88-vdW": -2.63, "BEEF-vdW": -1.42}, "energy_per_area_in_rev-vdW-DF2_eV_per_nm²": -7.8, "change_of_work_function_eV": {"rev-vdW-DF2": -1.0, "r²SCAN+rVV10": -1.05, "optB88-vdW": -1.01, "BEEF-vdW": -0.86}, "work_function_of_the_clean_slab_eV": {"rev-vdW-DF2": 5.07, "r²SCAN+rVV10": 4.95, "optB88-vdW": 5.08, "BEEF-vdW": 4.99}, "tilt_of_each_tail_degrees": [53], "thickness_Å": 11.8, "gauche_bonds_within_the_cell's_tails": 0, "each_molecule's_bonds_to_the_face_Å": ["O–Cu 2.07, O–Cu 2.11, O–Cu 2.28"], "packings_relaxed_with_the_potential": 239, "DFT's_other_packings_above_it_eV_per_molecule": [0.04, 0.11]}], "between_the_densities": {"molecules_per_nm²_with_the_lowest_energy_per_molecule": {"rev-vdW-DF2": 4.55, "r²SCAN+rVV10": 3.64, "optB88-vdW": 5.21, "BEEF-vdW": 3.64}, "one_density_is_within_0.05_eV_of_the_lowest_in_every_method": true, "energy_of_each_added_molecule_eV": {"from 3.64 to 4.55 per nm²": {"rev-vdW-DF2": -2.2, "r²SCAN+rVV10": -2.3, "optB88-vdW": -2.8, "BEEF-vdW": -1.4}, "from 4.55 to 5.21 per nm²": {"rev-vdW-DF2": -2.1, "r²SCAN+rVV10": -2.7, "optB88-vdW": -2.7, "BEEF-vdW": -0.5}}, "note": "An added molecule's energy is a small difference between two layers, which magnifies their errors several times."}, "structure_of_one_layer": {"molecules_per_nm²": 4.55, "cell_Å": [[-2.518, 4.36, 0.0], [-3.776, -2.18, 0.0], [0.0, 0.0, 42.0]], "atoms_Å": ["Cu -2.52 1.45 1.00 held", "Cu -1.26 0.73 3.06 held", "Cu 0.01 0.00 5.18", "Cu -5.01 1.43 7.28", "Cu -1.26 -0.73 1.00 held", "Cu -2.52 2.91 3.06 held", "Cu -1.22 2.20 5.15", "Cu -3.74 -0.70 7.21", "Cu -3.78 -0.73 1.00 held", "Cu -2.52 -1.45 3.06 held", "Cu -3.78 2.20 5.15", "Cu -2.50 1.48 7.13", "Cu -5.04 1.45 1.00 held", "Cu -3.78 0.73 3.06 held", "Cu -2.50 0.01 5.11", "Cu -1.24 -0.69 7.23", "O -4.74 3.94 9.04", "P -4.71 2.74 10.03", "O -3.27 2.55 10.63", "O -5.17 1.43 9.34", "C -5.79 3.04 11.43", "C -5.39 4.19 12.36", "C -6.45 4.42 13.44", "C -6.17 5.62 14.33", "C -7.24 5.84 15.40", "C -6.98 7.05 16.29", "C -8.04 7.26 17.36", "C -7.78 8.47 18.26", "C -8.84 8.67 19.34", "C -8.55 9.87 20.25", "C -9.60 10.07 21.34", "H -6.27 0.74 10.05", "H -5.86 2.09 11.99", "H -6.79 3.22 11.00", "H -4.42 3.96 12.83", "H -5.27 5.11 11.77", "H -7.44 4.55 12.95", "H -6.55 3.51 14.06", "H -6.08 6.53 13.70", "H -5.18 5.50 14.82", "H -8.22 5.95 14.91", "H -7.31 4.93 16.03", "H -6.91 7.96 15.66", "H -5.99 6.95 16.77", "H -8.11 6.35 17.99", "H -9.03 7.37 16.88", "H -7.72 9.38 17.63", "H -6.78 8.37 18.73", "H -9.83 8.80 18.87", "H -8.91 7.76 19.95", "H -7.56 9.73 20.72", "H -8.47 10.78 19.64", "H -9.65 9.20 22.01", "H -10.60 10.21 20.91", "H -9.38 10.95 21.96"]}, "run_times": ["rev-vdW-DF2 relaxation of a molecule in VASP, with the learned potential PET-MAD-S choosing the steps, 4 runs (40 atoms): 436 to 760 s each on 32 vCPUs (AMD EPYC).", "single points of a molecule in VASP, in rev-vdW-DF2, optB88-vdW, BEEF-vdW (40 atoms): 299 s on 32 vCPUs (Intel Xeon).", "single points of a molecule in VASP, in r²SCAN+rVV10 (40 atoms): 511 s on 32 vCPUs (AMD EPYC).", "rev-vdW-DF2 relaxation of a molecule in VASP, with the learned potential PET-MAD-S choosing the steps (2 atoms): 160 s on 8 vCPUs (AMD EPYC).", "single points of a molecule in VASP, in rev-vdW-DF2, optB88-vdW, BEEF-vdW (2 atoms): 206 s on 8 vCPUs (AMD EPYC).", "single points of a molecule in VASP, in r²SCAN+rVV10 (2 atoms): 183 s on 8 vCPUs (AMD EPYC).", "search over packings with the learned potential PET-MAD-S and D3, 6 runs (52 to 106 atoms): 348 to 908 s each on 32 vCPUs (AMD EPYC, Intel Xeon).", "rev-vdW-DF2 relaxation in VASP, with the learned potential PET-MAD-S choosing the steps, 10 runs (55 to 106 atoms): 888 to 4,079 s each on 32 vCPUs (AMD EPYC, Intel Xeon).", "rev-vdW-DF2 relaxation in VASP, with the learned potential PET-MAD-S choosing the steps, 7 runs (16 to 28 atoms): 631 to 1,316 s each on 16 vCPUs (AMD EPYC).", "single points in VASP, in rev-vdW-DF2, optB88-vdW, BEEF-vdW, 4 runs (55 to 106 atoms): 1,704 to 3,652 s each on 32 vCPUs (AMD EPYC, Intel Xeon).", "single points in VASP, in r²SCAN+rVV10, 6 runs (16 to 106 atoms): 890 to 4,518 s each on 32 vCPUs (AMD EPYC).", "single points in VASP, in rev-vdW-DF2, with spin, 3 runs (55 to 106 atoms): 553 to 1,353 s each on 32 vCPUs (AMD EPYC).", "single points in VASP, in rev-vdW-DF2, optB88-vdW, BEEF-vdW, 4 runs (16 to 28 atoms): 1,623 to 3,507 s each on 16 vCPUs (AMD EPYC, Intel Xeon).", "search over packings with the learned potential PET-MAD-S and D3, 12 runs (28 to 59 atoms): 178 to 601 s each on 16 vCPUs (AMD EPYC, Intel Xeon)."]}